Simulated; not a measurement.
{"series": "Adsorption of TiCl4 on H-ended Ge", "what_changes": "the face", "about": "These values are gathered from the members' own records, and the series may have further members that aren't given here. A pair of members is compared in the methods that have both. The methods disagree on it if two put it in opposite orders, each by more than any stated margin, and it's otherwise too close to tell if one is within that margin. Signs are counted likewise. A percentage is null where the mean size is within the margin. Agreement between methods doesn't show that they're right.", "quantities": [{"quantity": "adsorption energy, in eV", "methods_and_checks": ["Plane-wave PAW DFT, with one adsorbate in a periodic slab's cell. A learned potential proposed the poses, r²SCAN+rVV10 relaxed the best, and the other functionals took its lowest structure, which they relaxed again on metals and left as it was elsewhere, so another form may be lower in them. Each value is for the lowest structure found in which the adsorbate stays whole, counted from the clean slab and the free adsorbate, and is negative for binding. A member that reacted in every start, or in effect in its lowest structure, is missing. Reactions weren't searched for and no barrier was calculated, so a member with no remark on a lower product may be only metastable too. Members can also differ in their cell, as each one's coverage shows, and unlike surfaces in their slab's thickness and in how fully they're ended."], "members": [{"member": "Ge(100)-(2×1), with one H on each dimer atom", "note": "0.8 per nm²; no bond to the surface; its class is unchecked against measurements", "r²SCAN+rVV10": -0.43, "rev-vdW-DF2": -0.36, "RPBE-D3": -0.48, "HSE06-D3": -0.64, "ωB97M-V": -0.53}, {"member": "Ge(110), with one H on each top Ge atom", "note": "0.7 per nm²; no bond to the surface; its class is unchecked against measurements", "r²SCAN+rVV10": -0.35, "rev-vdW-DF2": -0.32, "RPBE-D3": -0.4, "HSE06-D3": -0.5, "ωB97M-V": -0.4}, {"member": "Ge(111), with one H on each top Ge atom", "note": "0.8 per nm²; no bond to the surface; its class is unchecked against measurements; its own record has a doubt", "r²SCAN+rVV10": -0.31, "rev-vdW-DF2": -0.29, "RPBE-D3": -0.38, "HSE06-D3": -0.51}], "agreement": {"margin": 0.05, "all methods": {"on_each_member's_sign": {"agree": 3, "disagree": 0}, "on_each_pair's_order": {"agree": 1, "disagree": 0, "too_close_to_tell": 2}}, "rev-vdW-DF2 against r²SCAN+rVV10": {"on_each_member's_sign": {"agree": 3, "disagree": 0}, "on_each_pair's_order": {"agree": 1, "disagree": 0, "too_close_to_tell": 2}, "mean_difference": 0.04, "mean_absolute_difference_as_percent_of_the_mean_size": 11.0, "mean_absolute_difference_in_changes_between_members_as_percent_of_their_mean_size": 41.7}, "RPBE-D3 against r²SCAN+rVV10": {"on_each_member's_sign": {"agree": 3, "disagree": 0}, "on_each_pair's_order": {"agree": 2, "disagree": 0, "too_close_to_tell": 1}, "mean_difference": -0.0567, "mean_absolute_difference_as_percent_of_the_mean_size": 15.6, "mean_absolute_difference_in_changes_between_members_as_percent_of_their_mean_size": 16.7}, "HSE06-D3 against r²SCAN+rVV10": {"on_each_member's_sign": {"agree": 3, "disagree": 0}, "on_each_pair's_order": {"agree": 2, "disagree": 0, "too_close_to_tell": 1}, "mean_difference": -0.187, "mean_absolute_difference_as_percent_of_the_mean_size": 51.4, "mean_absolute_difference_in_changes_between_members_as_percent_of_their_mean_size": 50.0}, "ωB97M-V against r²SCAN+rVV10": {"on_each_member's_sign": {"agree": 2, "disagree": 0}, "on_each_pair's_order": {"agree": 1, "disagree": 0}, "mean_difference": -0.075, "mean_absolute_difference_as_percent_of_the_mean_size": 19.2, "mean_absolute_difference_in_changes_between_members_as_percent_of_their_mean_size": 62.5}}}]}